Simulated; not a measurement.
{"material": "I4/mmm TiGa₃(112) on P-3m1 GeSb₄Te₇(0001)", "family": "metals on semiconductors and insulators", "design": {"substrate": "GeSb4Te7", "film": "TiGa3", "fit": 1}, "method": "Our DFT code. r²SCAN+rVV10 with PAW at 480 eV and a dipole correction, on two stoichiometric slabs that meet at one interface, in vacuum. A metal's slab is about 12 Å thick, and another's about 18 to 22 Å, or less in the densest crystals. The learned potential PET-MAD, with D3, thins the strained film, relaxes each slab's far face, and searches the placings of a few stored endings. It moves a magnetic metal, and some other magnets, only as a whole, and those thin as a usual metal does. For up to three pairs of endings, DFT then relaxes up to 6 Å on each side of the interface, with the rest of the film rigid, and the same atoms of each slab alone. The values are those of the pair with the highest work of separation less the cost of its two cuts, which is the potential's less what the bare slabs gain in DFT. Band edges are the unstrained bulk crystals' in HSE06, plus spin–orbit shifts from r²SCAN in VASP where an element is as heavy as Cu (in a magnet, only with Se, Br, Te or I). They are lined up by the atoms' potentials in each slab's middle, and followed to the interface along any field there. Where a metal's carriers enter r²SCAN's own bands, they are read just behind the relaxed atoms. The crystals were relaxed once beforehand in VASP's r²SCAN+rVV10, and PET-MAD ranked their faces.", "check_against_measurements": {"summary": "The barriers were compared with published measurements on 249 pairs, whatever face was measured and with a pair's two barriers related by its measured gap, and were 0.45 eV off for electrons and 0.53 for holes (root mean square), with the largest misses on wide gaps. Their differences between two substrates under one metal beat predicting none, though for electrons only narrowly without the gaps of over 5 eV, but those between two metals on one substrate didn't: they were 0.44 eV off against 0.38, though 70% of those measured at 0.2 eV or more had the right sign. The works were compared with those of 62 pairs, mostly from liquid drops on ceramics or glass and then raised by 28% (the median by which the solid metals' calculated surface energies exceed their liquids' measured surface tensions), and were 0.76 J/m² too high on average, most of all on nitrides, SiC and diamond, and their differences were worse than predicting none (1.04 against 0.54 J/m²). The dipole is unchecked. Where two metals' barriers were calculated to differ by 0.65 eV or more, the measured difference was typically a third of that, so a ranking of metals is the calculation's, and may not hold in real contacts. The 25 electron barriers that were calculated at 0.6 eV or less, with 1.5 eV or more for holes, were 0.5 eV too low on average. About a fifth of the library was added after this comparison: most of its magnets, ordered alloys and semimetals, every crystal of over 24 atoms, and those with Pr, Nd or a noble gas. Eleven electron barriers with those metals, seven of them Cr's, were then 0.77 eV off, or 0.43 without Cr on BN, which was 2.2 eV too low. Three more were stopped unfinished.", "properties": {"electron barrier": {"bar": "missed, with an error in a change of substrate of 0.63 eV, against a bar of 0.40 and 1.31 for predicting no change", "least_change_taken_as_resolved": "0.65 eV"}, "hole barrier": {"bar": "missed, with an error in a change of substrate of 0.80 eV, against a bar of 0.40 and 1.71 for predicting no change", "least_change_taken_as_resolved": "0.8 eV"}}, "failed": {"a barrier's change between two metals on one substrate": "an error of 0.44 eV, against a bar of 0.40 and 0.38 for predicting no change", "work of separation": "an error in a change of 1.04 J/m², against a bar of 0.45 and 0.54 for predicting no change"}}, "known_limit": "Against measurements of liquid metals on crystals with a gap, this method's works of separation did worse than predicting no change. They are those of ideal, clean faces, and can be many times the measured ones, above all on diamond, SiC and nitrides.", "no_result": "The band edges of bulk GeSb₄Te₇ couldn't be calculated, so no DFT was run on the interface. The electrons did not reach self-consistency.", "run_times": ["structure search with the learned potential PET-MAD and D3 (132 atoms): 149 s on 16 vCPUs (AMD EPYC).", "r²SCAN+rVV10 potentials and edges of a bulk crystal in our DFT code (12 atoms): 17 s on 16 vCPUs (AMD EPYC).", "HSE06 band edges of a bulk crystal in our DFT code (12 atoms): 36 s on 16 vCPUs (AMD EPYC).", "a step, with no result: 393 s on 16 vCPUs (AMD EPYC)."]}